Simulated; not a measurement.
{"series": "Competing phases: perovskite BaTiO₃ with 1 Ca for Ba in 8 formula units, made neutral, with its cations in a quasi-random order, stress-free", "what_changes": "what makes it neutral", "about": "These values are gathered from the members' own records, and the series may have further members that aren't given here. A pair of members is compared in the methods that have both. The methods disagree on it if two put it in opposite orders, each by more than any stated margin, and it's otherwise too close to tell if one is within that margin. Signs are counted likewise. A percentage is null where the mean size is within the margin. Agreement between methods doesn't show that they're right.", "quantities": [{"quantity": "its energy over the compounds into which it could split, in meV per formula unit", "methods_and_checks": ["DFT in VASP at 0 K, in small ordered cells, from structures that the learned potential PET-MAD proposed. Each functional has its own relaxations, but for HSE06, which is on the r²SCAN+rVV10 structures. For such cells it has no check against measurements. A doped cell is one arrangement in one shape of cell, either of which can decide the sign of a change."], "members": [{"member": "1 Hf for Ti", "r²SCAN+rVV10": 53.8, "PBEsol": 55.8, "LDA": 69.8, "HSE06": 40.4}, {"member": "1 Zr for Ti", "r²SCAN+rVV10": 52.6, "PBEsol": 54.2, "LDA": 70.3, "HSE06": 36.6}], "agreement": {"margin": 1.5, "all methods": {"on_each_member's_sign": {"agree": 2, "disagree": 0}, "on_each_pair's_order": {"agree": 0, "disagree": 0, "too_close_to_tell": 1}}, "PBEsol against r²SCAN+rVV10": {"on_each_member's_sign": {"agree": 2, "disagree": 0}, "on_each_pair's_order": {"agree": 0, "disagree": 0, "too_close_to_tell": 1}, "mean_difference": 1.8, "mean_absolute_difference_as_percent_of_the_mean_size": 3.4, "mean_absolute_difference_in_changes_between_members_as_percent_of_their_mean_size": null}, "LDA against r²SCAN+rVV10": {"on_each_member's_sign": {"agree": 2, "disagree": 0}, "on_each_pair's_order": {"agree": 0, "disagree": 0, "too_close_to_tell": 1}, "mean_difference": 16.8, "mean_absolute_difference_as_percent_of_the_mean_size": 31.7, "mean_absolute_difference_in_changes_between_members_as_percent_of_their_mean_size": null}, "HSE06 against r²SCAN+rVV10": {"on_each_member's_sign": {"agree": 2, "disagree": 0}, "on_each_pair's_order": {"agree": 0, "disagree": 0, "too_close_to_tell": 1}, "mean_difference": -14.7, "mean_absolute_difference_as_percent_of_the_mean_size": 27.6, "mean_absolute_difference_in_changes_between_members_as_percent_of_their_mean_size": null}}}]}